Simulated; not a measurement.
{"formula": "EuVO3Cl", "space_group": "P2_1/c", "property": "magnetic ground state among collinear orders", "method": {"name": "r²SCAN", "program": "dft", "known_error": "On oxides and halides that come out as metals without a U in our tests, it told rightly whether a magnet has a net moment or is an antiferromagnet in 25 of 44, and gave moments to 32 of 38 that have no magnetic order. Its competing phases and elements may have used any of our builds. Put on one zero, their energies agreed within 0.13 meV per atom in nine of ten, but about one magnetic run in fifty ended in another state."}, "notes": ["The moments are spins alone, and a site's is that within a sphere whose radius is about 0.4 of its atom's shortest bond.", "A label such as O2 counts that element's sites, in the structure's order.", "The polarisation is averaged over about 0.1 eV.", "r²SCAN can make the volume of a compound of divalent Eu 5% too small.", "r²SCAN can give a metal moments that are too large, or that the real one lacks, and can choose the wrong order."], "caution": "Some of these results are doubtful; see the notes after them.", "values": {"magnetic_order": "ferromagnetic", "kind_of_order_is_decided_in_this_method": false, "net_moment_μB_per_formula_unit": 7.0, "magnetisation_T": 0.91, "site_moments_μB": {"Eu": 6.43, "V": 0.33, "O2": -0.04}, "spin_polarisation_at_fermi_level_percent": 100, "whole_band_gap_of_the_insulating_spin_eV": 3.42, "list_of_orders_from_another_structure_or_filling": [{"order": "parallel spins", "energy_meV_per_magnetic_atom": 0}, {"order": "spins opposed in none of the V–V pairs at 2.86 Å, all at 5.55 Å and all of the Eu–Eu pairs at 4.39 Å", "energy_meV_per_magnetic_atom": 5.8}, {"order": "spins opposed in none of the V–V pairs at 2.86 Å, none at 5.55 Å and half of the Eu–Eu pairs at 4.39 Å", "energy_meV_per_magnetic_atom": 8.9}, {"order": "spins opposed in all of the V–V pairs at 2.86 Å, none at 5.55 Å and all of the Eu–Eu pairs at 4.39 Å", "energy_meV_per_magnetic_atom": 21}]}, "structure": {"cell": {"a": 5.267, "b": 6.724, "c": 10.171, "beta": 97.75}, "sites": [["Eu", "4e", 0.1865, 0.1098, 0.3143], ["V", "4e", 0.2511, 0.5668, 0.4666], ["O", "4e", 0.0332, 0.5967, 0.6012], ["O", "4e", 0.2019, 0.7446, 0.3555], ["O", "4e", 0.4679, 0.1203, 0.9069], ["Cl", "4e", 0.2812, 0.0607, 0.6109]], "relaxed_in": "r²SCAN", "starting_structure": "a guess, made by putting other elements into another crystal's structure, and relaxing or resizing it with learned potentials"}, "ground_state": {"method": "r²SCAN", "program": "dft", "energy_above_hull_meV_per_atom": 0}, "notes_on_the_results": {"notes": ["By their coarse meshes of k-points, the list's energies can be several meV off.", "The runs in the list of orders had another structure, spin state or filling of the orbitals than the ground state, so their energies don't measure the coupling of its spins.", "The crystal's relaxation began in space group Pnma with 24 atoms in the primitive cell, and didn't keep that symmetry.", "The magnetic order is undecided, since the lowest states are too close to rank with confidence. One of them has opposed spins and no net moment, and the values are for another.", "This is the lowest state found from 50 collinear starts. The list's distances and energies, per Eu, are from rougher runs with fewer k-points, on the structure to which parallel spins first relaxed. With the two compared states relaxed and with the full k-points, the best other state lies 3.1 meV per Eu higher. The list leaves out further states, from +9.1 up.", "Parallel spins gain 22 meV per Eu by a distortion that changes the crystal's symmetry, to which an opposed order led, and the comparison allows for that.", "It is a half-metal, with its gap in the minority spin. r²SCAN puts europium's filled 4f states too high, which often closes a gap, and then makes its magnetic order and spin polarisation unreliable. In that functional the crystal's electrons nearly fill whole bands, so the real one may well be a semiconductor."]}}